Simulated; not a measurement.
{"material": "R-3m Sr₃V₂O₈(0001) on R-3c Ga₂O₃(01-12)", "family": "junctions of semiconductors and insulators", "design": {"substrate": "Ga2O3 R-3c", "film": "Sr3V2O8", "fit": 1}, "method": "One abrupt interface between two stoichiometric slabs in vacuum, at 0 K, with the film strained to the substrate. Indices are on the axes of each space group's standard setting. Each crystal was relaxed beforehand in r²SCAN+rVV10 in VASP. The learned potential PET-MAD ranked its faces and endings, and with D3 chose the arrangement, and but for magnetic metals and some other magnets set the film's thinning and inner displacements and each slab's far face, which DFT holds as they are. r²SCAN+rVV10 in our DFT code (PAW, 480 eV, dipole correction) relaxed up to 6 Å on each side of the interface, and the same atoms of each slab alone, for up to three pairs of endings. The values are those of the pair with the highest work of separation less the cost of its two cuts, which is the potential's less what the bare slabs gain in DFT. Band edges are those of the unstrained bulk crystals in HSE06, plus any spin–orbit shift from r²SCAN in VASP, lined up by the atoms' potentials in each slab's middle, and followed to the interface along any field there.", "check_against_measurements": {"summary": "The valence offsets were compared with published measurements on 103 pairs, whatever face was measured, and the conduction offsets on 40, many of them derived from measured gaps. They were 0.91 and 0.93 eV off (root mean square). Half of the valence offsets were within 0.38 eV, but 19 missed by over 1 eV, and the worst by 3.9 eV. Sorted afterwards, those with a face that is said to be made neutral by a partly filled plane, or with a warning of a field, did no better than predicting no change, and those with a gap of over 6 eV were about 1.2 eV off. The work and the dipole are unchecked. About a fifth of the library was added after this comparison: most of its magnets, ordered alloys and semimetals, every crystal of over 24 atoms, and those with Pr, Nd or a noble gas.", "properties": {"valence offset": {"bar": "missed, with a mean error in a change of 0.92 eV, against a bar of 0.35 and 1.76 for predicting no change", "least_change_taken_as_resolved": "0.95 eV"}, "conduction offset": {"bar": "missed, with a mean error in a change of 0.70 eV, against a bar of 0.35 and 1.42 for predicting no change", "least_change_taken_as_resolved": "0.95 eV"}}}, "known_limit": "Our DFT code often warns that a k-mesh, which is shifted off Γ, lacks the crystal's symmetry. For 107 bulk crystals with that warning, the HSE06 gaps were within 0.1 eV of VASP's. Its effect on the slabs is untested.", "warnings": ["Nothing tests how far the two crystals would react in time, or whether this interface could be grown. Other faces, endings or oxygen contents can give very different values."], "caution": "Some of these results are doubtful; see the notes after them.", "substrate": {"formula": "Ga2O3", "space_group": "R-3c", "lattice_lengths_A": [4.985, 4.985, 13.421], "face": "(01-12)", "cells_in_the_ending": 1, "outer_planes_before_relaxing": "O₂, Ga₂ at 0.3 Å, O₂ at 1.1 Å, Ga₂ at 1.9 Å", "on_the_relaxed_bare_face": "each element's outermost atom lies at a depth of 0.0 Å for O and 0.4 Å for Ga", "hse06_gap_eV": 4.63, "r2scan_rvv10_gap_without_spin_orbit_coupling_eV": 3.53, "spin_orbit_coupling_included": true, "bare_ionisation_energy_eV": 8.15, "bare_electron_affinity_eV": 3.52}, "film": {"formula": "Sr3V2O8", "space_group": "R-3m", "lattice_lengths_A": [5.579, 5.579, 20.135], "face": "(0001)", "cells_in_the_ending": 1, "outer_planes_before_relaxing": "Sr, O₃ at 0.6 Å, V at 1.2 Å, SrO at 2.5 Å", "on_the_relaxed_bare_face": "each element's outermost atom lies at a depth of 0.0 Å for Sr, 0.2 Å for O and 1.0 Å for V", "note": "The lattice lengths are the unstrained crystal's, and the bare levels the strained film's.", "hse06_gap_eV": 5.23, "r2scan_rvv10_gap_without_spin_orbit_coupling_eV": 4.06, "spin_orbit_coupling_included": true, "bare_ionisation_energy_eV": 5.36, "bare_electron_affinity_eV": 0.13}, "fit": "2 cells of Sr₃V₂O₈(0001) on 2 of Ga₂O₃(01-12), with [1-210] along [01-1-1], in 53.0 Å² and 178 atoms; the film is strained by +3.2% and −4.6% in the plane and +0.8% along its normal", "values": {"valence_offset_eV": -0.32, "conduction_offset_eV": 0.28, "work_of_separation_J_per_m2": 1.21, "shortest_distance_across_A": 1.95, "interface_dipole_eV": -3.11, "alignment": "straddling (type I), with the lower conduction edge in Ga₂O₃ and the higher valence edge in Ga₂O₃"}, "standard_errors": {}, "definitions": {"valence_offset_eV": "The film's valence edge less the substrate's.", "conduction_offset_eV": "The film's conduction edge less the substrate's.", "work_of_separation_J_per_m2": "The energy to part the interface into two relaxed slabs, with the film still strained.", "shortest_distance_across_A": "The shortest distance between an atom of the substrate and one of the film.", "interface_dipole_eV": "How far joining raises the film's levels against the substrate's, from where a common vacuum level puts them."}, "search": ["the learned potential PET-MAD, with D3's dispersion, relaxed 32 placings, and has a work of separation of 1.22 J/m² for this one", "Ga₂O₃ ends, before relaxing and in one cell of its face, in O₂, Ga₂ at 0.3 Å, O₂ at 1.1 Å, Ga₂ at 1.9 Å", "Sr₃V₂O₈ ends, before relaxing and in one cell of its face, in Sr, O₃ at 0.6 Å, V at 1.2 Å, SrO at 2.5 Å"], "other_endings": [], "bonding": "shortest distance across 1.95 Å (O–Ga, the film's atom first); contacts within 1.17 times their covalent radii and 0.7 Å of both atoms' shortest: O–Ga 3.8 per nm² at 1.95–2.00 Å, Sr–O 7.5 per nm² at 2.47–2.58 Å", "structure": {"cell_A": [[0.0, 5.32, 0.0], [-9.971, 0.0, 0.0], [0.0, 0.0, 50.4]], "symbols": "O O Ga Ga O O Ga Ga O O O O Ga Ga O O Ga Ga O O O O Ga Ga O O Ga Ga O O O O Ga Ga O O Ga Ga O O O O Ga Ga O O Ga Ga O O O O Ga Ga O O Ga Ga O O O O Ga Ga O O Ga Ga O O O O Ga Ga O O Ga Ga O O O O Ga Ga O O Ga Ga O O O O Ga Ga O O Ga Ga O O Sr O O O V O Sr O V O O O Sr Sr O O O V O Sr O V O O O Sr Sr O O O V O Sr O V O O O Sr Sr O O O V O Sr O V O O O Sr Sr O O O V O Sr O V O O O Sr Sr O O O V O Sr O V O O O Sr", "substrate_atoms": 100, "positions_from_the_learned_potential_A": [[-4.25, 3.52, 6.55], [-3.22, 0.87, 6.55], [-2.67, 2.64, 6.98], [-9.79, 5.3, 6.98], [-0.96, 1.43, 7.54], [-1.53, 4.09, 7.54], [-0.04, 2.93, 8.35], [-2.45, 0.27, 8.35], [-3.27, 2.19, 8.79], [-4.2, 4.85, 8.78], [-1.72, 0.43, 10.14], [-0.77, 3.09, 10.14], [-9.97, 4.99, 10.51], [-2.49, 2.33, 10.51], [-3.47, 3.79, 11.27], [-4.01, 1.13, 11.27], [-2.49, 5.26, 12.03], [-0.0, 2.6, 12.03], [-0.76, 4.5, 12.37], [-1.74, 1.84, 12.37], [-4.23, 2.76, 13.8], [-3.25, 0.1, 13.8], [-2.49, 2.0, 14.13], [-0.0, 4.66, 14.13], [-0.98, 0.81, 14.9], [-1.51, 3.47, 14.9], [-0.0, 2.28, 15.66], [-2.49, 4.94, 15.66], [-3.25, 1.52, 16.0], [-4.23, 4.18, 16.0], [-1.74, 5.1, 17.43], [-0.76, 2.44, 17.43], [-0.0, 4.33, 17.76], [-2.49, 1.67, 17.76], [-3.46, 3.15, 18.51], [-4.0, 0.48, 18.5], [-2.48, 4.61, 19.28], [-0.01, 1.96, 19.28], [-0.75, 3.86, 19.67], [-1.74, 1.2, 19.67], [-4.25, 2.08, 21.01], [-3.27, 4.75, 20.99], [-2.52, 1.41, 21.43], [-9.94, 4.07, 21.44], [-0.99, 0.17, 22.27], [-1.5, 2.84, 22.27], [-9.84, 1.72, 22.77], [-2.61, 4.39, 22.78], [-3.28, 0.82, 23.2], [-4.16, 3.42, 23.22], [-9.24, 3.52, 6.55], [-8.21, 0.87, 6.55], [-7.65, 2.64, 6.98], [-4.81, 5.3, 6.98], [-5.94, 1.43, 7.54], [-6.52, 4.09, 7.54], [-5.03, 2.93, 8.35], [-7.43, 0.27, 8.35], [-8.26, 2.19, 8.79], [-9.19, 4.85, 8.78], [-6.71, 0.43, 10.14], [-5.75, 3.09, 10.14], [-4.98, 4.99, 10.51], [-7.48, 2.33, 10.51], [-8.46, 3.79, 11.27], [-8.99, 1.13, 11.27], [-7.48, 5.26, 12.03], [-4.99, 2.6, 12.03], [-5.74, 4.5, 12.37], [-6.72, 1.84, 12.37], [-9.21, 2.76, 13.8], [-8.23, 0.1, 13.8], [-7.48, 2.0, 14.13], [-4.99, 4.66, 14.13], [-5.97, 0.81, 14.9], [-6.5, 3.47, 14.9], [-4.99, 2.28, 15.66], [-7.48, 4.94, 15.66], [-8.23, 1.52, 16.0], [-9.21, 4.18, 16.0], [-6.72, 5.1, 17.43], [-5.74, 2.44, 17.43], [-4.99, 4.33, 17.76], [-7.48, 1.67, 17.76], [-8.47, 3.14, 18.5], [-9.0, 0.48, 18.51], [-7.47, 4.59, 19.27], [-4.99, 1.93, 19.26], [-5.74, 3.83, 19.62], [-6.72, 1.18, 19.63], [-9.19, 2.09, 20.99], [-8.21, 4.73, 21.01], [-7.48, 1.25, 21.4], [-4.99, 3.92, 21.4], [-5.98, 0.06, 22.18], [-6.48, 2.71, 22.2], [-5.03, 1.57, 22.93], [-7.43, 4.22, 22.95], [-8.31, 0.75, 23.24], [-9.18, 3.47, 23.22], [-2.44, 4.98, 43.85], [-9.68, 1.3, 43.64], [-0.27, 3.94, 43.2], [-7.34, 4.8, 43.39], [-0.75, 2.36, 42.83], [-7.59, 2.11, 41.54], [-9.05, 5.21, 41.4], [-0.64, 2.02, 41.15], [-7.41, 2.34, 39.87], [-8.07, 3.82, 39.38], [-8.34, 1.11, 39.17], [-0.79, 4.87, 39.34], [-0.76, 2.31, 38.72], [-9.06, 4.95, 37.28], [-1.59, 3.6, 36.69], [-1.64, 1.0, 36.7], [-9.04, 2.31, 36.66], [-7.41, 2.29, 36.08], [-9.14, 4.97, 34.86], [-0.76, 2.3, 34.62], [-7.32, 2.29, 34.37], [-9.05, 4.96, 33.15], [-9.89, 0.99, 32.54], [-9.84, 3.6, 32.53], [-2.44, 2.29, 32.57], [-7.41, 2.31, 31.96], [-0.75, 2.29, 30.51], [-7.94, 3.83, 29.81], [-8.42, 1.22, 29.79], [-0.66, 4.85, 30.09], [-9.08, 5.03, 29.35], [-1.16, 2.32, 28.16], [-2.18, 5.01, 27.85], [-9.45, 4.93, 27.72], [-0.58, 2.33, 26.56], [-1.31, 3.66, 25.79], [-1.29, 1.0, 25.78], [-8.88, 2.31, 26.26], [-9.14, 4.94, 25.33], [-7.43, 2.32, 43.85], [-4.69, 3.96, 43.64], [-5.26, 1.28, 43.2], [-2.35, 2.14, 43.39], [-5.73, 5.02, 42.83], [-2.6, 4.77, 41.54], [-4.06, 2.55, 41.4], [-5.62, 4.68, 41.15], [-2.42, 5.0, 39.87], [-3.08, 1.16, 39.38], [-3.35, 3.77, 39.17], [-5.77, 2.21, 39.34], [-5.74, 4.97, 38.72], [-4.08, 2.29, 37.28], [-6.57, 0.94, 36.69], [-6.63, 3.66, 36.7], [-4.05, 4.97, 36.66], [-2.43, 4.95, 36.08], [-4.16, 2.31, 34.86], [-5.74, 4.96, 34.62], [-2.34, 4.95, 34.37], [-4.07, 2.3, 33.15], [-4.91, 3.65, 32.54], [-4.85, 0.94, 32.53], [-7.43, 4.95, 32.57], [-2.42, 4.97, 31.96], [-5.74, 4.95, 30.51], [-3.08, 1.08, 29.97], [-3.5, 3.83, 29.76], [-5.68, 2.16, 29.96], [-4.08, 2.29, 29.32], [-6.54, 0.02, 27.2], [-7.04, 2.43, 27.79], [-4.26, 2.1, 27.65], [-5.72, 5.18, 25.71], [-5.6, 1.35, 24.83], [-6.74, 4.14, 24.77], [-4.15, 4.64, 26.06], [-3.4, 2.33, 25.31]], "relaxed_positions_A": [[-4.25, 3.52, 6.55], [-3.22, 0.87, 6.55], [-2.67, 2.64, 6.98], [-9.79, 5.3, 6.98], [-0.96, 1.43, 7.54], [-1.53, 4.09, 7.54], [-0.04, 2.93, 8.35], [-2.45, 0.27, 8.35], [-3.27, 2.19, 8.79], [-4.2, 4.85, 8.78], [-1.72, 0.43, 10.14], [-0.77, 3.09, 10.14], [-9.97, 4.99, 10.51], [-2.49, 2.33, 10.51], [-3.47, 3.79, 11.27], [-4.01, 1.13, 11.27], [-2.49, 5.26, 12.03], [0.0, 2.6, 12.03], [-0.76, 4.5, 12.37], [-1.74, 1.84, 12.37], [-4.23, 2.76, 13.8], [-3.25, 0.1, 13.8], [-2.49, 2.0, 14.13], [0.0, 4.66, 14.13], [-0.98, 0.81, 14.9], [-1.51, 3.47, 14.9], [0.0, 2.28, 15.66], [-2.49, 4.94, 15.66], [-3.25, 1.52, 16.0], [-4.23, 4.18, 16.0], [-1.74, 5.1, 17.43], [-0.76, 2.44, 17.43], [0.0, 4.33, 17.76], [-2.49, 1.67, 17.76], [-3.46, 3.14, 18.51], [-4.0, 0.48, 18.5], [-2.48, 4.62, 19.27], [-0.01, 1.96, 19.27], [-0.75, 3.86, 19.67], [-1.74, 1.2, 19.67], [-4.26, 2.07, 21.0], [-3.27, 4.75, 20.99], [-2.53, 1.41, 21.43], [-9.94, 4.07, 21.44], [-0.98, 0.17, 22.27], [-1.51, 2.84, 22.27], [-9.84, 1.72, 22.77], [-2.61, 4.39, 22.77], [-3.28, 0.82, 23.2], [-4.16, 3.42, 23.22], [-9.24, 3.52, 6.55], [-8.21, 0.87, 6.55], [-7.65, 2.64, 6.98], [-4.81, 5.3, 6.98], [-5.94, 1.43, 7.54], [-6.52, 4.09, 7.54], [-5.03, 2.93, 8.35], [-7.43, 0.27, 8.35], [-8.26, 2.19, 8.79], [-9.19, 4.85, 8.78], [-6.71, 0.43, 10.14], [-5.75, 3.09, 10.14], [-4.98, 4.99, 10.51], [-7.48, 2.33, 10.51], [-8.46, 3.79, 11.27], [-8.99, 1.13, 11.27], [-7.48, 5.26, 12.03], [-4.99, 2.6, 12.03], [-5.74, 4.5, 12.37], [-6.72, 1.84, 12.37], [-9.21, 2.76, 13.8], [-8.23, 0.1, 13.8], [-7.48, 2.0, 14.13], [-4.99, 4.66, 14.13], [-5.97, 0.81, 14.9], [-6.5, 3.47, 14.9], [-4.99, 2.28, 15.66], [-7.48, 4.94, 15.66], [-8.23, 1.52, 16.0], [-9.21, 4.18, 16.0], [-6.72, 5.1, 17.43], [-5.74, 2.44, 17.43], [-4.99, 4.33, 17.76], [-7.48, 1.67, 17.76], [-8.46, 3.14, 18.5], [-9.0, 0.48, 18.51], [-7.47, 4.6, 19.26], [-5.0, 1.94, 19.26], [-5.74, 3.84, 19.63], [-6.72, 1.18, 19.63], [-9.19, 2.08, 20.99], [-8.21, 4.73, 21.01], [-7.48, 1.25, 21.4], [-4.98, 3.92, 21.4], [-5.98, 0.06, 22.18], [-6.48, 2.71, 22.2], [-5.03, 1.57, 22.93], [-7.43, 4.22, 22.94], [-8.31, 0.75, 23.23], [-9.18, 3.47, 23.22], [-2.44, 4.98, 43.83], [-9.68, 1.3, 43.61], [-0.27, 3.95, 43.18], [-7.34, 4.8, 43.37], [-0.75, 2.36, 42.8], [-7.59, 2.11, 41.52], [-9.05, 5.21, 41.38], [-0.64, 2.02, 41.13], [-7.41, 2.34, 39.85], [-8.07, 3.83, 39.35], [-8.34, 1.11, 39.15], [-0.79, 4.88, 39.32], [-0.76, 2.31, 38.7], [-9.06, 4.95, 37.25], [-1.59, 3.61, 36.67], [-1.64, 1.0, 36.68], [-9.04, 2.31, 36.63], [-7.41, 2.29, 36.06], [-9.14, 4.97, 34.84], [-0.76, 2.3, 34.59], [-7.32, 2.29, 34.35], [-9.05, 4.97, 33.13], [-9.89, 0.99, 32.52], [-9.84, 3.6, 32.51], [-2.44, 2.29, 32.55], [-7.41, 2.31, 31.94], [-0.75, 2.29, 30.49], [-7.93, 3.84, 29.82], [-8.43, 1.22, 29.78], [-0.67, 4.85, 30.08], [-9.08, 5.03, 29.35], [-1.16, 2.32, 28.16], [-2.18, 5.01, 27.84], [-9.44, 4.92, 27.72], [-0.58, 2.33, 26.54], [-1.32, 3.66, 25.78], [-1.29, 0.99, 25.77], [-8.88, 2.31, 26.24], [-9.14, 4.94, 25.31], [-7.43, 2.32, 43.83], [-4.69, 3.96, 43.61], [-5.26, 1.29, 43.18], [-2.35, 2.14, 43.37], [-5.73, 5.02, 42.8], [-2.6, 4.77, 41.52], [-4.06, 2.55, 41.38], [-5.62, 4.68, 41.13], [-2.43, 5.0, 39.85], [-3.08, 1.17, 39.35], [-3.35, 3.77, 39.15], [-5.77, 2.22, 39.32], [-5.74, 4.97, 38.7], [-4.08, 2.29, 37.25], [-6.57, 0.95, 36.67], [-6.63, 3.66, 36.68], [-4.05, 4.97, 36.63], [-2.43, 4.95, 36.06], [-4.16, 2.31, 34.84], [-5.74, 4.96, 34.59], [-2.34, 4.95, 34.35], [-4.07, 2.31, 33.13], [-4.91, 3.65, 32.52], [-4.85, 0.94, 32.51], [-7.43, 4.95, 32.55], [-2.42, 4.97, 31.94], [-5.74, 4.95, 30.49], [-3.08, 1.08, 29.97], [-3.5, 3.84, 29.76], [-5.68, 2.16, 29.96], [-4.07, 2.29, 29.32], [-6.54, 0.03, 27.22], [-7.05, 2.44, 27.78], [-4.25, 2.1, 27.65], [-5.72, 5.18, 25.72], [-5.6, 1.35, 24.83], [-6.74, 4.15, 24.77], [-4.15, 4.64, 26.06], [-3.4, 2.33, 25.3]], "largest_force_eV_per_A": 0.055}, "notes_on_the_results": {"warnings": ["The joined cell has rearranged, moving an atom of O in Sr₃V₂O₈ by 1.4 Å, and another search could end elsewhere."]}, "run_times": ["structure search with the learned potential PET-MAD and D3 (178 atoms): 487 s on 16 vCPUs (AMD EPYC).", "r²SCAN+rVV10 potentials and edges of a bulk crystal in our DFT code, 2 runs (10 to 13 atoms): 5 to 11 s each on 16 vCPUs (AMD EPYC).", "HSE06 band edges of a bulk crystal in our DFT code, 2 runs (10 to 13 atoms): 7 to 22 s each on 16 vCPUs (AMD EPYC).", "r²SCAN+rVV10 relaxation of a slab in our DFT code, 3 runs (78 to 178 atoms): 72 to 242 s each on 16 vCPUs (AMD EPYC).", "r²SCAN+rVV10 single point of a slab in our DFT code, 3 runs (78 to 178 atoms): 25 to 120 s each on 16 vCPUs (AMD EPYC, Intel Xeon)."]}